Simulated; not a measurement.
{"formula": "Ra3PaO6", "space_group": "R-3", "property": "orbital make-up of the electronic states", "method": {"name": "r²SCAN, with Löwdin's projections of the states", "program": "our DFT code", "known_error": "In our tests on 61 crystals, our DFT code and VASP agreed within 0.05 eV on a centre and 1 point on a share nine times in ten, but another choice of orbitals often changes a share by 10 to 60% of itself, and typically moves a centre by 0.1 eV, or by 0.3 for an early metal's d and 0.7 for a metal's p."}, "notes": ["Our DFT code projects the states on free atoms' orbitals, made orthogonal by Löwdin's method, and our own script averages over energy, so counts and shares are approximate.", "A shell's centre is the mean energy of the middle 80% of its filled states, over all its element's atoms, and its marks are the means around their 10% and 90% points. Its count includes its share of the bonds, so a formally empty shell has one too.", "What a shell has below the lowest energy that is counted, as in the 2s bands of N, O and F, is left out, so its count can be short.", "Energies are from the Fermi level, and states are counted down to −12 eV. A shell may have gaps between its marks, so its centre is a mean and needn't be a level. Weight in a distant band can pull a mark far out, and the centre too.", "In reality the 5f states of Pa are much changed by spin–orbit coupling and by correlation, which are left out, so their figures are only a rough guide.", "Densities of states are of both spins, and are converged to about 5%, except beside narrow peaks and in dips. Those at the Fermi level are averaged over about 0.1 eV, so beside a steep edge they take in its tail.", "The rest of the states lies in shells that aren't named, such as most elements' outer s, or in no orbital, as between the atoms. Most metals' empty p shells aren't projected on, so their neighbours' counts and shares take in part of that weight.", "The empty d shell of Ra is projected on for the shares, and not for the counts.", "The d shells of Ra and Pa are wide enough to take in part of the neighbours' states, so their weight in the filled states and at the Fermi level can be too high.", "The remaining notes are on the crystal's structure and ground state.", "Nearly all the compounds of Ra from which the hull is built are copies of like elements' compounds, so a missing competing phase is likelier than usual.", "Few compounds of Pa have been made, so a missing competing phase is likelier than usual.", "The ground state's two gaps alone don't show whether spin–orbit coupling has inverted the bands.", "Without a U, r²SCAN can turn an insulating oxide or halide with moments into a metal.", "r²SCAN can give a metal moments that are too large, or that the real one lacks, and can choose the wrong order."], "caution": "The crystal's structure or ground state is in some doubt; see the notes after the results.", "values": {"filled_shells": {"Pa 6d": {"electrons_per_atom": 1.7, "centre_eV": -2.41, "lower_mark_eV": -4.4, "upper_mark_eV": -1.8}, "Pa 5f": {"electrons_per_atom": 1.6, "centre_eV": -1.3, "lower_mark_eV": -1.9, "upper_mark_eV": -0.5}, "O 2p": {"electrons_per_atom": 5.0, "centre_eV": -1.44, "lower_mark_eV": -2.7, "upper_mark_eV": -0.4}}, "states_at_the_fermi_level_per_eV_per_atom": 0.45, "mean_states_per_eV_per_atom_in_ranges_from_the_fermi_level": {"−1.5 to 0 eV": 1.23, "−0.3 to 0 eV": 0.52, "0 to 0.3 eV": 0.33, "0 to 1.5 eV": 0.067}, "shares_at_the_fermi_level_percent": {"O 2p": 78, "Pa 5f": 6, "Ra 6d": 6, "the rest": 11}, "states_at_the_fermi_level_per_eV_per_atom_of_its_element": {"Ra 6d": 0.085, "Pa 6d": 0.006, "Pa 5f": 0.27, "O 2p": 0.58}}, "structure": {"cell": {"a": 10.866, "c": 12.927}, "sites": [["Ra", "18f", 0.0334, 0.2666, 0.2153], ["Pa", "3a", 0, 0, 0], ["Pa", "3b", 0, 0, 0.5], ["O", "18f", 0.0227, 0.1649, 0.8952], ["O", "18f", 0.0256, 0.1822, 0.4134]], "relaxed_in": "r²SCAN", "starting_structure": "a guess, made by putting other elements into another crystal's structure, with its cell estimated from like compounds, by learned potentials and a fit to DFT's volumes"}, "ground_state": {"method": "r²SCAN", "program": "our DFT code", "energy_above_hull_meV_per_atom": 44, "magnetic_order": "ferromagnetic", "kind_of_order_is_decided_in_this_method": false}, "notes_on_the_results": {"notes": ["Within 1.5 eV of the Fermi level the density of states, per eV and atom and averaged over about 0.1 eV, is highest (1.83) at the lower end of that range. Within 1.5 eV of the Fermi level it is lowest (0.000) at the upper end of that range.", "The remaining notes are on the crystal's structure and ground state.", "The magnetic order is undecided, since a rougher run with opposed spins, which are slight within the atomic spheres, ended near or below parallel spins and wasn't followed up."]}, "run_times": {"this_property": ["Our DFT code, r²SCAN single point with density of states, 2 runs (20 atoms, 5×5×5 k-mesh, 9×9×9 k-mesh for the density of states, spin-polarised): 2.0 to 3.8 min each on 16 vCPUs.", "Of these, the runs added for the analysis of the shells (methods run: r²SCAN) used 60 vCPU-minutes.", "Of these, the runs added for the analysis of the Fermi level (methods run: r²SCAN) used 32 vCPU-minutes.", "A calculation may also rest on runs that weren't added for it."]}}